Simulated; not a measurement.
{"material": "P6₃/mmc Be(10-10) on C2/c Rb₂PaF₇(001)", "family": "metals on semiconductors and insulators", "design": {"substrate": "Rb2PaF7", "film": "Be", "fit": 1}, "method": "One abrupt interface between two stoichiometric slabs in vacuum, at 0 K, with the film strained to the substrate. Indices are on the axes of each space group's standard setting. Each crystal was relaxed beforehand in r²SCAN+rVV10 in VASP. The learned potential PET-MAD ranked its faces and endings, and with D3 chose the arrangement, and but for magnetic metals and some other magnets set the film's thinning and inner displacements and each slab's far face, which DFT holds as they are. r²SCAN+rVV10 in our DFT code (PAW, 480 eV, dipole correction) relaxed up to 6 Å on each side of the interface, and the same atoms of each slab alone, for up to three pairs of endings. The values are those of the pair with the highest work of separation less the cost of its two cuts, which is the potential's less what the bare slabs gain in DFT. Band edges are those of the unstrained bulk crystals in HSE06, plus any spin–orbit shift from r²SCAN in VASP, lined up by the atoms' potentials in each slab's middle, and followed to the interface along any field there.", "check_against_measurements": {"summary": "The barriers were compared with published measurements on 249 pairs, whatever face was measured and with a pair's two barriers related by its measured gap, and were 0.45 eV off for electrons and 0.53 for holes (root mean square), with the largest misses on wide gaps. Their differences between two substrates under one metal beat predicting none, though for electrons only narrowly without the gaps of over 5 eV, but those between two metals on one substrate didn't: they were 0.44 eV off against 0.38, though 70% of those measured at 0.2 eV or more had the right sign. The works were compared with those of 62 pairs, mostly from liquid drops on ceramics or glass and then raised by 28% (the median by which the solid metals' calculated surface energies exceed their liquids' measured surface tensions), and were 0.76 J/m² too high on average, most of all on nitrides, SiC and diamond, and their differences were worse than predicting none (1.04 against 0.54 J/m²). The dipole is unchecked. Where two metals' barriers were calculated to differ by 0.65 eV or more, the measured difference was typically a third of that, so a ranking of metals is the calculation's, and may not hold in real contacts. The 25 electron barriers that were calculated at 0.6 eV or less, with 1.5 eV or more for holes, were 0.5 eV too low on average. About a fifth of the library was added after this comparison: most of its magnets, ordered alloys and semimetals, every crystal of over 24 atoms, and those with Pr, Nd or a noble gas. Eleven electron barriers with those metals, seven of them Cr's, were then 0.77 eV off, or 0.43 without Cr on BN, which was 2.2 eV too low. Three more were stopped unfinished.", "properties": {"electron barrier": {"bar": "missed, with an error in a change of substrate of 0.63 eV, against a bar of 0.40 and 1.31 for predicting no change", "least_change_taken_as_resolved": "0.65 eV"}, "hole barrier": {"bar": "missed, with an error in a change of substrate of 0.80 eV, against a bar of 0.40 and 1.71 for predicting no change", "least_change_taken_as_resolved": "0.8 eV"}}, "failed": {"a barrier's change between two metals on one substrate": "an error of 0.44 eV, against a bar of 0.40 and 0.38 for predicting no change", "work of separation": "an error in a change of 1.04 J/m², against a bar of 0.45 and 0.54 for predicting no change"}}, "known_limit": "Against measurements of liquid metals on crystals with a gap, this method's works of separation did worse than predicting no change. They are those of ideal, clean faces, and can be many times the measured ones, above all on diamond, SiC and nitrides.", "warnings": ["Nothing tests how far the two crystals would react in time, or whether this interface could be grown. Other faces, endings or oxygen contents can give very different values."], "caution": "Some of these results are doubtful; see the notes after them.", "substrate": {"formula": "Rb2PaF7", "space_group": "C2/c", "lattice_lengths_A": [13.998, 6.902, 8.129], "face": "(001)", "cells_in_the_ending": 1, "outer_planes_before_relaxing": "F, RbF at 0.6 Å, PaF₂ at 1.5 Å, F at 1.9 Å (the cut goes through a plane of F₂, and leaves it partly filled, with F)", "on_the_relaxed_bare_face": "each element's outermost atom lies at a depth of 0.0 Å for F, 0.8 Å for Rb and 1.8 Å for Pa", "hse06_gap_eV": 5.92, "r2scan_rvv10_gap_without_spin_orbit_coupling_eV": 4.66, "spin_orbit_coupling_included": true, "bare_ionisation_energy_eV": 9.33, "bare_electron_affinity_eV": 3.4}, "film": {"formula": "Be", "space_group": "P6_3/mmc", "lattice_lengths_A": [2.261, 2.261, 3.574], "face": "(10-10)", "cells_in_the_ending": 1, "outer_planes_before_relaxing": "Be, Be at 0.7 Å, Be at 2.0 Å, Be at 2.6 Å", "note": "The lattice lengths are the unstrained crystal's, and the bare levels the strained film's.", "bare_work_function_eV": 4.45}, "fit": "6 cells of Be(10-10) on 1 of Rb₂PaF₇(001), with [0001] along [010], in 48.3 Å² and 132 atoms; the film is strained by +3.2% and −3.4% in the plane and −0.6% along its normal", "values": {"electron_barrier_eV": 0.29, "hole_barrier_eV": 5.63, "work_of_separation_J_per_m2": 0.69, "shortest_distance_across_A": 1.56, "interface_dipole_eV": 0.76}, "standard_errors": {"electron_barrier_eV": 0.2, "hole_barrier_eV": 0.2, "interface_dipole_eV": 0.2}, "definitions": {"electron_barrier_eV": "The substrate's conduction edge less the Fermi level.", "hole_barrier_eV": "The Fermi level less the substrate's valence edge.", "work_of_separation_J_per_m2": "The energy to part the interface into two relaxed slabs, with the film still strained.", "shortest_distance_across_A": "The shortest distance between an atom of the substrate and one of the film.", "interface_dipole_eV": "How far joining raises the film's levels against the substrate's, from where a common vacuum level puts them.", "standard_errors": "Rough allowances for tied endings, a field in a slab, charge in r²SCAN's bands or a semimetal's gap on the k-mesh. They aren't statistical, and leave out the method's own error."}, "search": ["the learned potential PET-MAD, with D3's dispersion, relaxed 32 placings, and has a work of separation of 1.00 J/m² for this one", "Rb₂PaF₇ ends, before relaxing and in one cell of its face, in F, RbF at 0.6 Å, PaF₂ at 1.5 Å, F at 1.9 Å (the cut goes through a plane of F₂, and leaves it partly filled, with F)", "Be ends, before relaxing and in one cell of its face, in Be, Be at 0.7 Å, Be at 2.0 Å, Be at 2.6 Å"], "other_endings": [], "bonding": "shortest distance across 1.56 Å (Be–F, the film's atom first); contacts within 1.17 times their covalent radii and 0.7 Å of both atoms' shortest: Be–F 4.1 per nm² at 1.56–1.59 Å, Be–Rb 6.2 per nm² at 3.39–3.63 Å", "structure": {"cell_A": [[6.902, 0.0, 0.0], [3.451, 6.999, 0.0], [0.0, 0.0, 46.08]], "symbols": "F F Rb F Pa F F Rb F F F F Rb F Pa F F Rb F F F F Rb F Pa F F Rb F F F F Rb F Pa F F Rb F F F F Rb F Pa F F Rb F F F F Rb F Pa F F Rb F F Be Be Be Be Be Be Be Be Be Be Be Be Be Be Be Be Be Be Be Be Be Be Be Be Be Be Be Be Be Be Be Be Be Be Be Be Be Be Be Be Be Be Be Be Be Be Be Be Be Be Be Be Be Be Be Be Be Be Be Be Be Be Be Be Be Be Be Be Be Be Be Be", "substrate_atoms": 60, "positions_from_the_learned_potential_A": [[3.06, 2.15, 6.85], [6.27, 6.29, 7.55], [3.68, 5.14, 7.78], [4.97, 2.52, 8.54], [3.3, 1.1, 8.69], [1.14, 1.14, 8.66], [8.56, 6.82, 8.79], [7.01, 4.11, 9.57], [2.59, 3.03, 9.73], [6.2, 6.77, 10.32], [4.3, 4.86, 10.42], [4.36, 1.65, 10.99], [6.86, 0.49, 11.13], [8.88, 4.9, 11.73], [3.66, 3.54, 12.03], [5.87, 3.57, 12.05], [1.94, 2.2, 12.29], [6.84, 6.6, 12.99], [4.34, 5.39, 13.22], [4.27, 2.24, 13.66], [6.09, 0.2, 13.83], [2.56, 4.05, 14.26], [6.97, 2.84, 14.5], [1.5, 0.25, 15.14], [3.28, 5.88, 15.41], [7.97, 5.88, 15.41], [4.96, 4.51, 15.68], [3.52, 1.92, 16.33], [6.01, 0.71, 16.56], [2.64, 4.56, 17.0], [7.72, 2.52, 17.16], [4.34, 6.37, 17.6], [6.84, 5.16, 17.83], [5.4, 2.57, 18.48], [7.07, 1.2, 18.75], [2.38, 1.2, 18.75], [8.85, 6.83, 19.02], [3.39, 4.24, 19.67], [7.79, 3.03, 19.9], [4.27, 6.88, 20.34], [6.09, 4.84, 20.5], [6.01, 1.69, 20.94], [3.52, 0.48, 21.17], [8.35, 4.95, 22.04], [6.72, 3.48, 22.05], [4.5, 3.67, 22.17], [1.53, 2.17, 22.45], [3.53, 6.56, 22.89], [6.0, 5.42, 23.45], [6.01, 2.13, 23.62], [4.11, 0.43, 24.18], [7.7, 3.83, 24.54], [3.39, 3.09, 24.61], [1.98, 0.17, 25.76], [7.05, 5.76, 25.45], [9.23, 5.82, 25.32], [5.47, 4.41, 26.03], [6.59, 1.62, 26.18], [4.36, 0.1, 27.27], [7.85, 4.42, 27.28], [2.72, 2.26, 39.23], [0.99, 1.09, 38.69], [2.72, 3.43, 37.34], [7.89, 2.26, 36.78], [2.71, 2.26, 35.42], [0.99, 1.09, 34.84], [2.72, 3.42, 33.52], [7.89, 2.26, 32.96], [2.72, 2.26, 31.58], [0.99, 1.06, 31.08], [2.73, 3.44, 29.69], [7.9, 2.21, 29.25], [6.17, 2.26, 39.23], [4.45, 1.09, 38.69], [6.17, 3.43, 37.34], [4.44, 2.26, 36.78], [6.17, 2.26, 35.42], [4.44, 1.09, 34.84], [6.17, 3.42, 33.52], [4.44, 2.25, 32.96], [6.17, 2.26, 31.58], [4.44, 1.06, 30.96], [6.16, 3.43, 29.69], [4.44, 2.31, 29.21], [6.17, 4.59, 39.23], [4.45, 3.43, 38.69], [6.17, 5.76, 37.34], [4.44, 4.59, 36.78], [6.17, 4.59, 35.42], [4.44, 3.42, 34.84], [6.17, 5.75, 33.52], [4.44, 4.59, 32.95], [6.18, 4.61, 31.59], [4.44, 3.45, 31.06], [6.15, 5.75, 29.65], [4.45, 4.59, 29.12], [2.72, 4.59, 39.23], [7.9, 3.43, 38.69], [9.62, 5.76, 37.34], [7.89, 4.59, 36.78], [2.71, 4.59, 35.42], [7.89, 3.42, 34.84], [9.62, 5.75, 33.52], [7.89, 4.59, 32.92], [2.71, 4.61, 31.6], [7.9, 3.47, 30.96], [9.65, 5.76, 29.66], [7.89, 4.52, 28.81], [6.17, 6.93, 39.23], [4.45, 5.76, 38.69], [2.72, 1.09, 37.34], [4.44, 6.92, 36.78], [6.17, 6.92, 35.42], [4.44, 5.75, 34.84], [2.72, 1.09, 33.52], [4.44, 6.92, 32.95], [6.18, 6.9, 31.6], [4.45, 5.75, 31.04], [2.7, 1.07, 29.7], [4.44, 6.93, 29.15], [9.62, 6.93, 39.23], [7.9, 5.76, 38.69], [6.17, 1.09, 37.34], [7.89, 6.92, 36.78], [9.62, 6.92, 35.42], [7.89, 5.75, 34.84], [6.17, 1.09, 33.52], [7.89, 6.92, 32.92], [9.61, 6.9, 31.59], [7.89, 5.76, 30.86], [6.18, 1.08, 29.7], [7.89, 6.99, 28.83]], "relaxed_positions_A": [[3.06, 2.15, 6.85], [6.27, 6.29, 7.55], [3.68, 5.14, 7.78], [4.97, 2.52, 8.54], [3.3, 1.1, 8.69], [1.14, 1.14, 8.66], [8.56, 6.82, 8.79], [7.01, 4.11, 9.57], [2.59, 3.03, 9.73], [6.2, 6.77, 10.32], [4.3, 4.86, 10.42], [4.36, 1.65, 10.99], [6.86, 0.49, 11.13], [8.88, 4.9, 11.73], [3.66, 3.54, 12.03], [5.87, 3.57, 12.05], [1.94, 2.2, 12.29], [6.84, 6.6, 12.99], [4.34, 5.39, 13.22], [4.27, 2.24, 13.66], [6.09, 0.2, 13.83], [2.56, 4.05, 14.26], [6.97, 2.84, 14.5], [1.5, 0.25, 15.14], [3.28, 5.88, 15.41], [7.97, 5.88, 15.41], [4.96, 4.51, 15.68], [3.52, 1.92, 16.33], [6.01, 0.71, 16.56], [2.64, 4.56, 17.0], [7.72, 2.52, 17.16], [4.34, 6.37, 17.6], [6.84, 5.16, 17.83], [5.4, 2.57, 18.48], [7.07, 1.2, 18.75], [2.38, 1.2, 18.75], [8.85, 6.83, 19.02], [3.39, 4.24, 19.67], [7.79, 3.03, 19.9], [4.27, 6.88, 20.34], [6.09, 4.84, 20.5], [6.01, 1.69, 20.94], [3.52, 0.48, 21.17], [8.37, 4.95, 21.96], [6.73, 3.5, 22.07], [4.51, 3.62, 22.15], [1.51, 2.14, 22.39], [3.53, 6.58, 22.94], [6.03, 5.4, 23.37], [6.03, 2.15, 23.63], [4.18, 0.35, 24.1], [7.75, 3.87, 24.4], [3.4, 3.01, 24.6], [2.02, 0.17, 25.62], [7.08, 5.75, 25.43], [9.26, 5.78, 25.34], [5.51, 4.37, 25.91], [6.64, 1.61, 26.2], [4.34, 0.1, 27.22], [7.84, 4.42, 27.24], [2.71, 2.26, 39.22], [0.99, 1.09, 38.69], [2.71, 3.43, 37.34], [7.88, 2.26, 36.78], [2.71, 2.26, 35.41], [0.98, 1.09, 34.84], [2.71, 3.42, 33.52], [7.88, 2.26, 32.94], [2.71, 2.26, 31.52], [0.98, 1.05, 31.08], [2.72, 3.45, 29.67], [7.89, 2.2, 29.29], [6.16, 2.26, 39.22], [4.44, 1.09, 38.69], [6.16, 3.43, 37.34], [4.43, 2.26, 36.78], [6.16, 2.26, 35.41], [4.43, 1.09, 34.84], [6.16, 3.42, 33.52], [4.43, 2.25, 32.93], [6.16, 2.26, 31.53], [4.43, 1.04, 30.97], [6.15, 3.44, 29.68], [4.43, 2.31, 29.24], [6.16, 4.59, 39.22], [4.44, 3.43, 38.69], [6.16, 5.76, 37.34], [4.43, 4.59, 36.78], [6.16, 4.59, 35.41], [4.43, 3.42, 34.84], [6.16, 5.75, 33.52], [4.43, 4.59, 32.94], [6.17, 4.61, 31.57], [4.43, 3.46, 31.06], [6.15, 5.75, 29.65], [4.44, 4.59, 29.12], [2.71, 4.59, 39.22], [7.89, 3.43, 38.69], [9.61, 5.76, 37.34], [7.88, 4.59, 36.78], [2.71, 4.59, 35.41], [7.88, 3.42, 34.84], [9.61, 5.75, 33.52], [7.88, 4.6, 32.91], [2.7, 4.61, 31.57], [7.88, 3.48, 30.97], [9.62, 5.76, 29.63], [7.88, 4.52, 28.79], [6.16, 6.93, 39.22], [4.44, 5.76, 38.69], [2.71, 1.09, 37.34], [4.43, 6.92, 36.78], [6.16, 6.92, 35.41], [4.43, 5.75, 34.84], [2.71, 1.09, 33.52], [4.43, 6.91, 32.95], [6.16, 6.89, 31.57], [4.43, 5.75, 31.04], [2.7, 1.06, 29.68], [4.44, 6.92, 29.16], [9.61, 6.93, 39.22], [7.89, 5.76, 38.69], [6.16, 1.09, 37.34], [7.88, 6.92, 36.78], [9.61, 6.92, 35.41], [7.88, 5.75, 34.84], [6.16, 1.09, 33.52], [7.89, 6.91, 32.9], [9.6, 6.9, 31.57], [7.89, 5.76, 30.85], [6.16, 1.06, 29.67], [7.87, 6.99, 28.8]], "largest_force_eV_per_A": 0.044}, "notes_on_the_results": {"warnings": ["Rb₂PaF₇'s bare levels, and so the dipole, are those of its partly filled plane, and may be far from a real surface's. So may the line-up, where the crystals hardly bond.", "The Fermi level has reached r²SCAN's own conduction band, whose carriers hold it back, so the barriers are less sure. The edges are read just behind the relaxed atoms."]}, "run_times": ["structure search with the learned potential PET-MAD and D3 (132 atoms): 159 s on 16 vCPUs (Intel Xeon).", "r²SCAN+rVV10 potentials and edges of a bulk crystal in our DFT code (20 atoms): 20 s on 16 vCPUs (AMD EPYC).", "HSE06 band edges of a bulk crystal in our DFT code (20 atoms): 33 s on 60 vCPUs (Intel Xeon).", "r²SCAN+rVV10 relaxation of a slab in our DFT code, 2 runs (60 to 132 atoms): 113 to 2,000 s each on 16 vCPUs (AMD EPYC).", "r²SCAN+rVV10 single point of a slab in our DFT code, 2 runs (60 to 132 atoms): 262 to 7,790 s each on 16 vCPUs (Intel Xeon).", "r²SCAN+rVV10 relaxation of a slab in our DFT code (72 atoms): 30 s on 16 vCPUs (AMD EPYC).", "r²SCAN+rVV10 single point of a slab in our DFT code (72 atoms): 26 s on 16 vCPUs (AMD EPYC)."]}